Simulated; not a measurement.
{"material": "A free film of rhombohedral (R3) HfO2 with (111) faces, 5 layers of cations thick, at +3% biaxial strain, bare", "series": ["A free film of rhombohedral (R3) HfO2 with (111) faces, 5 layers of cations thick, bare. What changes is the strain.", "A free film of HfO2 with faces that come from the fluorite cube's {111}, 5 layers of cations thick, at +3% biaxial strain, bare. What changes is the phase and its face."], "method": "Plane-wave PAW r²SCAN+rVV10 in VASP 6.6.1, with static nuclei, on structures that the learned potential PET-MAD proposed.", "no_result": "Under this strain the crystal itself leaves its phase in r²SCAN+rVV10: an atom moves by 0.5 Å.", "run_times": ["a crystal's r²SCAN+rVV10 relaxation in VASP, with steps from PET-MAD, 2 runs (12 atoms): 423 to 4,187 s each on 8 vCPUs (AMD EPYC)."]}